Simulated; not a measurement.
{"material": "I-42d AgAlSe₂(101) on F-43m ZnS(100)", "family": "junctions of semiconductors and insulators", "design": {"substrate": "ZnS", "film": "AgAlSe2", "fit": 1}, "method": "One abrupt interface between two stoichiometric slabs in vacuum, at 0 K, with the film strained to the substrate. Each crystal was relaxed beforehand in r²SCAN+rVV10 in VASP. The learned potential PET-MAD ranked its faces and endings, and with D3 chose the arrangement, and but for a ferromagnet set the film's thinning and inner displacements and each slab's far face, which DFT holds as they are. r²SCAN+rVV10 in our DFT code (PAW, 480 eV, dipole correction) relaxed up to 6 Å on each side of the interface, and the same atoms of each slab alone, for up to three pairs of endings. The values are those of the pair with the highest work of separation less what its two cuts cost in the potential. Band edges are those of the unstrained bulk crystals in HSE06, plus any spin–orbit shift from r²SCAN in VASP, lined up by the atoms' potentials in each slab's middle, and followed to the interface along any field there.", "check_against_measurements": {"summary": "The valence offsets were compared with published measurements on 103 pairs, whatever face was measured, and the conduction offsets on 40, many of them derived from measured gaps. They were 0.91 and 0.93 eV off (root mean square). Half of the valence offsets were within 0.38 eV, but 19 missed by over 1 eV, and the worst by 3.9 eV. Sorted afterwards, those with a face that is said to be made neutral by a partly filled plane, or with a warning of a field, did no better than predicting no change, and those with a gap of over 6 eV were about 1.2 eV off. The work and the dipole are unchecked. About a fifth of the library was added after this comparison: most of its magnets, ordered alloys and semimetals, every crystal of over 24 atoms, and those with Pr, Nd or a noble gas.", "properties": {"valence offset": {"bar": "missed, with a mean error in a change of 0.92 eV, against a bar of 0.35 and 1.76 for predicting no change", "least_change_taken_as_resolved": "0.95 eV"}, "conduction offset": {"bar": "missed, with a mean error in a change of 0.70 eV, against a bar of 0.35 and 1.42 for predicting no change", "least_change_taken_as_resolved": "0.95 eV"}}}, "known_limit": "Where a line on other endings gives only their values, their warnings weren't printed. Such an ending may have a field, charge in its bands, next to no gap or rearranged atoms, as about half of those in a test of junctions did. Our DFT code often warns that a k-mesh, which is shifted off Γ, lacks the crystal's symmetry. For 107 bulk crystals with that warning, the HSE06 gaps were within 0.1 eV of VASP's. Its effect on the slabs is untested.", "warnings": ["ZnS's bare levels, and so the dipole, are those of its partly filled plane, and may be far from a real surface's.", "Nothing tests whether the two crystals would react, or whether this interface could be grown. Other faces, endings or oxygen contents can give very different values."], "caution": "Some of these results are doubtful; see the notes after them.", "substrate": {"formula": "ZnS", "space_group": "F-43m", "lattice_lengths_A": [5.37, 5.37, 5.37], "face": "(100)", "cells_in_the_ending": 2, "outer_planes_before_relaxing": "S, Zn₂ at 1.3 Å, S₂ at 2.7 Å", "hse06_gap_eV": 3.4, "spin_orbit_coupling_included": true, "bare_ionisation_energy_eV": 8.08, "bare_electron_affinity_eV": 4.68}, "film": {"formula": "AgAlSe2", "space_group": "I-42d", "lattice_lengths_A": [5.976, 5.976, 10.875], "face": "(101)", "cells_in_the_ending": 1, "outer_planes_before_relaxing": "Se, Al at 0.5 Å, Se at 1.1 Å, Al at 1.8 Å", "hse06_gap_eV": 2.31, "spin_orbit_coupling_included": true, "bare_ionisation_energy_eV": 6.36, "bare_electron_affinity_eV": 4.05}, "fit": "4 cells of AgAlSe₂(101) on 10 of ZnS(100), with [010] along [02-1], in 144.2 Å² and 268 atoms; the film is strained by +0.5% and −3.2% in the plane and +1.3% along its normal", "values": {"valence_offset_eV": 0.89, "conduction_offset_eV": -0.2, "work_of_separation_J_per_m2": 0.89, "shortest_distance_across_A": 2.21, "interface_dipole_eV": -0.84, "alignment": "straddling (type I), with the lower conduction edge in AgAlSe₂ and the higher valence edge in AgAlSe₂"}, "standard_errors": {"work_of_separation_J_per_m2": 0.15, "valence_offset_eV": 0.13, "conduction_offset_eV": 0.13, "interface_dipole_eV": 0.66, "shortest_distance_across_A": 0.07}, "definitions": {"valence_offset_eV": "The film's valence edge less the substrate's.", "conduction_offset_eV": "The film's conduction edge less the substrate's.", "work_of_separation_J_per_m2": "The energy to part the interface into two relaxed slabs, with the film still strained.", "shortest_distance_across_A": "The shortest distance between an atom of the substrate and one of the film.", "interface_dipole_eV": "How far joining raises the film's levels against the substrate's, from where a common vacuum level puts them.", "standard_errors": "Rough allowances for tied endings, a field in a slab or charge in r²SCAN's bands. They aren't statistical, and leave out the method's own error."}, "search": ["the learned potential PET-MAD, with D3's dispersion, relaxed 96 placings of 4 pairs of endings, and has a work of separation of 0.87 J/m² for this one", "ZnS(100) is made neutral by a partly filled outer plane, and ends, before relaxing and in 2 cells of its face, in S, Zn₂ at 1.3 Å, S₂ at 2.7 Å", "AgAlSe₂ ends, before relaxing and in one cell of its face, in Se, Al at 0.5 Å, Se at 1.1 Å, Al at 1.8 Å"], "other_endings": ["in the same DFT with ZnS ending in Zn, S₂ at 1.3 Å, Zn₂ at 2.7 Å and AgAlSe₂ ending in Ag, Se at 0.7 Å, Ag at 1.3 Å, Se at 2.2 Å, which ranks 0.01 J/m² behind: valence offset +0.63 eV, conduction offset −0.46 eV, dipole +0.48 eV and work of separation 0.58 J/m²", "in the same DFT with ZnS ending in Zn, S₂ at 1.3 Å, Zn₂ at 2.7 Å, which ranks 0.15 J/m² behind: valence offset +0.01 eV, conduction offset −1.09 eV, dipole +0.07 eV and work of separation 0.45 J/m²", "another pair of endings ties with the first, in this ranking or in the potential's alone, so its values could have come first"], "bonding": "shortest distance across 2.21 Å (Al–S, the film's atom first); contacts within 1.17 times their covalent radii and 0.7 Å of both atoms' shortest: Al–S 3.5 per nm² at 2.21–2.55 Å, Se–Zn 4.9 per nm² at 2.37–2.81 Å", "structure": {"cell_A": [[-3.798, 11.392, 0.0], [-11.392, -3.798, 0.0], [0.0, 0.0, 53.76]], "symbols": "S Zn Zn S S Zn Zn S S Zn Zn S S Zn Zn S S Zn Zn S S Zn Zn S S Zn Zn S S Zn Zn S S Zn Zn S S Zn Zn S S Zn Zn S S Zn Zn S S Zn Zn S S Zn Zn S S Zn Zn S S Zn Zn S S Zn Zn S S Zn Zn S S Zn Zn S S Zn Zn S S Zn Zn S S Zn Zn S S Zn Zn S S Zn Zn S S Zn Zn S S Zn Zn S S Zn Zn S S Zn Zn S S Zn Zn S S Zn Zn S S Zn Zn S S Zn Zn S S Zn Zn S S Zn Zn S S Zn Zn S Ag Se Ag Se Al Se Al Se Ag Se Ag Se Al Se Al Se Ag Se Ag Se Al Se Al Se Ag Se Ag Se Al Se Al Se Ag Se Ag Se Al Se Al Se Ag Se Ag Se Al Se Al Se Ag Se Ag Se Al Se Al Se Ag Se Ag Se Al Se Al Se Ag Se Ag Se Al Se Al Se Ag Se Ag Se Al Se Al Se Ag Se Ag Se Al Se Al Se Ag Se Ag Se Al Se Al Se Ag Se Ag Se Al Se Al Se Ag Se Ag Se Al Se Al Se Ag Se Ag Se Al Se Al Se Ag Se Ag Se Al Se Al Se", "substrate_atoms": 140, "positions_from_the_learned_potential_A": [[-7.6, 1.9, 7.07], [-7.6, 0.45, 8.68], [-7.6, 3.35, 8.68], [-5.7, 3.8, 9.94], [-9.5, 3.8, 9.94], [-5.67, 1.9, 11.29], [-9.52, 1.9, 11.3], [-7.6, 1.9, 12.62], [-7.6, 5.7, 12.65], [-11.39, 3.8, 13.98], [-7.6, 3.8, 13.98], [-5.7, 3.8, 15.32], [-9.49, 3.8, 15.32], [-5.7, 1.9, 16.66], [-9.49, 1.9, 16.66], [-7.6, 1.9, 18.0], [-7.6, 5.7, 18.0], [-11.39, 3.8, 19.35], [-7.6, 3.8, 19.35], [-5.7, 3.74, 20.69], [-9.49, 3.8, 20.66], [-9.55, 5.71, 21.96], [-9.33, 1.85, 21.9], [-7.53, 1.95, 23.41], [-7.72, 5.57, 23.4], [-7.26, 0.1, 24.8], [-7.96, 3.75, 24.92], [-10.0, 3.14, 25.66], [-11.4, 5.7, 7.07], [-11.4, 4.25, 8.68], [-11.39, 7.15, 8.68], [-9.5, 7.6, 9.94], [-13.29, 7.6, 9.94], [-9.47, 5.7, 11.29], [-13.32, 5.7, 11.3], [-11.4, 5.7, 12.62], [-7.6, -1.9, 12.65], [0.0, 0.0, 13.98], [-11.39, 7.6, 13.98], [-9.49, 7.6, 15.32], [-13.29, 7.6, 15.32], [-9.49, 5.7, 16.66], [-13.29, 5.7, 16.66], [-11.39, 5.7, 18.0], [-7.6, -1.9, 18.0], [0.0, 0.0, 19.35], [-11.39, 7.6, 19.35], [-9.49, 7.65, 20.71], [-13.3, 7.67, 20.72], [-9.48, -1.9, 22.24], [-13.4, 5.75, 21.97], [-11.47, 5.81, 23.23], [-7.5, -1.94, 23.65], [-11.54, 3.7, 24.02], [-11.52, 7.42, 24.97], [-13.51, 7.55, 26.09], [-11.4, -1.9, 7.07], [-11.4, -3.35, 8.68], [-11.39, -0.45, 8.68], [-9.5, 0.0, 9.94], [-1.9, 3.8, 9.94], [-9.47, -1.9, 11.29], [-1.93, 1.9, 11.3], [-11.4, -1.9, 12.62], [-11.4, 1.9, 12.65], [-3.8, 3.8, 13.98], [-11.39, 0.0, 13.98], [-9.49, 0.0, 15.32], [-1.9, 3.8, 15.32], [-9.49, -1.9, 16.66], [-1.9, 1.9, 16.66], [-11.39, -1.9, 18.0], [-11.39, 1.9, 18.0], [-3.8, 3.8, 19.35], [-11.39, 0.0, 19.35], [-9.44, -0.11, 20.69], [-1.91, 3.73, 20.62], [-2.01, 5.62, 21.89], [-1.75, 1.94, 22.09], [-11.39, -1.75, 23.55], [-11.35, 1.65, 22.98], [-11.39, -3.75, 24.62], [-10.59, 0.98, 25.04], [-13.14, 3.05, 25.5], [-3.8, 5.7, 7.07], [-3.8, 4.25, 8.68], [-3.8, 7.15, 8.68], [-13.3, 3.8, 9.94], [-5.7, 7.6, 9.94], [-13.27, 1.9, 11.29], [-5.72, 5.7, 11.3], [-3.8, 5.7, 12.62], [-3.8, 9.49, 12.65], [-7.6, 7.6, 13.98], [-3.8, 7.6, 13.98], [-13.29, 3.8, 15.32], [-5.7, 7.6, 15.32], [-1.9, 5.7, 16.66], [-5.7, 5.7, 16.66], [-3.8, 5.7, 18.0], [-3.8, 9.49, 18.0], [-7.6, 7.6, 19.35], [-3.8, 7.6, 19.35], [-13.3, 3.81, 20.68], [-5.73, 7.59, 20.72], [-5.73, 9.53, 22.02], [-5.8, 5.63, 21.99], [-3.87, 5.75, 23.24], [-3.86, 9.49, 23.4], [-3.69, 4.0, 24.66], [-3.77, 7.63, 24.79], [-5.78, 7.17, 25.86], [-7.6, 9.49, 7.07], [-7.6, 8.05, 8.68], [-3.8, -0.45, 8.68], [-1.9, 0.0, 9.94], [-5.7, 0.0, 9.94], [-5.67, 9.5, 11.29], [-5.72, -1.9, 11.3], [-7.6, 9.49, 12.62], [-3.8, 1.9, 12.65], [-7.6, -0.0, 13.98], [-3.8, 0.0, 13.98], [-1.9, 0.0, 15.32], [-5.7, 0.0, 15.32], [-5.7, 9.49, 16.66], [-5.7, -1.9, 16.66], [-7.6, 9.49, 18.0], [-3.8, 1.9, 18.0], [-7.6, 0.0, 19.35], [-3.8, 0.0, 19.35], [-1.89, 0.03, 20.72], [-5.69, 0.02, 20.75], [-5.57, 1.91, 22.13], [-5.76, -1.87, 22.1], [-7.63, 9.64, 23.44], [-3.62, 1.99, 23.5], [-7.27, 7.6, 24.28], [-3.65, 0.09, 24.97], [-5.48, 0.75, 26.1], [-7.17, 5.67, 46.09], [-6.35, 7.91, 46.69], [-4.59, 6.58, 45.35], [-9.32, 9.28, 44.77], [-7.04, 8.5, 44.52], [-3.86, 4.68, 43.74], [-3.55, 9.76, 43.06], [-7.09, 7.01, 42.63], [-4.75, 6.14, 41.72], [-3.58, 8.42, 41.09], [-7.93, 8.24, 40.47], [-4.69, 4.64, 39.56], [-4.42, 9.47, 39.11], [-7.82, 6.56, 38.44], [-5.65, 5.89, 37.77], [-4.43, 7.89, 37.32], [-8.75, 7.97, 36.41], [-3.79, -1.14, 35.79], [-5.28, 9.12, 35.16], [-8.69, 6.47, 34.25], [-6.52, 5.6, 33.81], [-5.18, 7.44, 33.13], [-3.0, 6.77, 32.46], [-8.44, 9.72, 32.02], [-6.03, 9.05, 31.24], [-2.86, 5.39, 30.52], [-7.32, 5.11, 29.69], [-5.89, 7.31, 29.28], [-3.75, 6.49, 28.6], [-8.87, 9.16, 27.59], [-6.56, 8.59, 27.4], [-3.63, 4.36, 26.99], [-11.91, 0.93, 46.09], [-11.1, 3.17, 46.69], [-9.33, 1.83, 45.35], [-14.07, 4.54, 44.77], [-11.79, 3.76, 44.52], [-8.61, -0.06, 43.74], [-8.3, 5.01, 43.06], [-11.83, 2.26, 42.63], [-9.5, 1.39, 41.72], [-8.33, 3.67, 41.09], [-12.67, 3.49, 40.47], [-9.43, -0.11, 39.56], [-9.16, 4.72, 39.11], [-12.57, 1.81, 38.44], [-10.39, 1.14, 37.77], [-9.18, 3.14, 37.32], [-13.5, 3.22, 36.41], [-12.33, 5.5, 35.79], [-10.03, 4.38, 35.16], [-2.04, 5.52, 34.25], [-11.27, 0.85, 33.81], [-9.93, 2.69, 33.13], [-7.75, 2.02, 32.46], [-13.18, 4.97, 32.02], [-10.84, 4.15, 31.13], [-7.7, 0.94, 30.28], [-11.96, 0.44, 29.75], [-10.9, 2.74, 28.93], [-8.79, 1.9, 28.31], [-14.03, 4.71, 28.11], [-11.9, 4.09, 27.12], [-8.98, 0.02, 26.6], [-5.27, -0.02, 46.09], [-4.45, 2.22, 46.69], [-2.69, 0.88, 45.35], [-7.43, 3.59, 44.77], [-5.14, 2.81, 44.52], [-5.76, 10.38, 43.74], [-1.65, 4.06, 43.06], [-5.19, 1.31, 42.63], [-2.85, 0.44, 41.72], [-1.68, 2.73, 41.09], [-6.03, 2.55, 40.47], [-6.58, 10.33, 39.56], [-2.52, 3.77, 39.11], [-5.92, 0.86, 38.44], [-3.75, 0.19, 37.77], [-2.54, 2.19, 37.32], [-6.85, 2.27, 36.41], [-5.69, 4.56, 35.79], [-3.38, 3.43, 35.16], [-6.79, 0.77, 34.25], [-4.62, -0.1, 33.81], [-3.28, 1.75, 33.13], [-1.1, 1.08, 32.46], [-6.54, 4.02, 32.02], [-4.18, 3.28, 31.19], [-1.0, -0.2, 30.46], [-5.59, -0.73, 29.73], [-4.12, 1.48, 29.31], [-1.95, 0.89, 28.54], [-7.25, 3.59, 27.5], [-5.12, 2.52, 27.44], [-1.89, -0.61, 26.6], [-13.81, 6.62, 46.09], [-9.2, -2.53, 46.69], [-11.23, 7.53, 45.35], [-12.17, -1.16, 44.77], [-9.89, -1.94, 44.52], [-10.51, 5.63, 43.74], [-6.4, -0.68, 43.06], [-13.73, 7.96, 42.63], [-11.4, 7.09, 41.72], [-6.43, -2.02, 41.09], [-10.77, -2.2, 40.47], [-11.33, 5.59, 39.56], [-7.27, -0.98, 39.11], [-14.47, 7.51, 38.44], [-12.29, 6.84, 37.77], [-11.08, 8.84, 37.32], [-11.6, -2.47, 36.41], [-10.43, -0.19, 35.79], [-8.13, -1.32, 35.16], [-3.94, 11.22, 34.25], [-13.17, 6.55, 33.81], [-11.82, 8.39, 33.13], [-9.65, 7.72, 32.46], [-11.29, -0.72, 32.02], [-8.8, -1.17, 31.37], [-9.55, 6.37, 30.51], [-13.75, 6.5, 29.95], [-8.53, -2.8, 29.3], [-10.29, 7.54, 28.58], [-12.0, -1.17, 27.7], [-9.85, -2.12, 27.46], [-10.41, 6.05, 26.75]], "relaxed_positions_A": [[-7.6, 1.9, 7.07], [-7.6, 0.45, 8.68], [-7.6, 3.35, 8.68], [-5.7, 3.8, 9.94], [-9.5, 3.8, 9.94], [-5.67, 1.9, 11.29], [-9.52, 1.9, 11.3], [-7.6, 1.9, 12.62], [-7.6, 5.7, 12.65], [-11.39, 3.8, 13.98], [-7.6, 3.8, 13.98], [-5.7, 3.8, 15.32], [-9.49, 3.8, 15.32], [-5.7, 1.9, 16.66], [-9.49, 1.9, 16.66], [-7.6, 1.9, 18.0], [-7.6, 5.7, 18.0], [-11.39, 3.8, 19.35], [-7.6, 3.8, 19.35], [-5.7, 3.74, 20.68], [-9.49, 3.8, 20.66], [-9.55, 5.72, 21.97], [-9.33, 1.85, 21.9], [-7.54, 1.95, 23.4], [-7.71, 5.57, 23.4], [-7.27, 0.09, 24.8], [-7.93, 3.75, 24.92], [-10.0, 3.19, 25.62], [-11.4, 5.7, 7.07], [-11.4, 4.25, 8.68], [-11.39, 7.15, 8.68], [-9.5, 7.6, 9.94], [-13.29, 7.6, 9.94], [-9.47, 5.7, 11.29], [-13.32, 5.7, 11.3], [-11.4, 5.7, 12.62], [-7.6, -1.9, 12.65], [0.0, 0.0, 13.98], [-11.39, 7.6, 13.98], [-9.49, 7.6, 15.32], [-13.29, 7.6, 15.32], [-9.49, 5.7, 16.66], [-13.29, 5.7, 16.66], [-11.39, 5.7, 18.0], [-7.6, -1.9, 18.0], [0.0, 0.0, 19.35], [-11.39, 7.6, 19.35], [-9.49, 7.65, 20.7], [-13.3, 7.67, 20.71], [-9.49, -1.9, 22.24], [-13.41, 5.75, 21.97], [-11.48, 5.82, 23.23], [-7.51, -1.93, 23.64], [-11.55, 3.71, 23.99], [-11.52, 7.42, 24.98], [-13.51, 7.55, 26.09], [-11.4, -1.9, 7.07], [-11.4, -3.35, 8.68], [-11.39, -0.45, 8.68], [-9.5, 0.0, 9.94], [-1.9, 3.8, 9.94], [-9.47, -1.9, 11.29], [-1.93, 1.9, 11.3], [-11.4, -1.9, 12.62], [-11.4, 1.9, 12.65], [-3.8, 3.8, 13.98], [-11.39, 0.0, 13.98], [-9.49, 0.0, 15.32], [-1.9, 3.8, 15.32], [-9.49, -1.9, 16.66], [-1.9, 1.9, 16.66], [-11.39, -1.9, 18.0], [-11.39, 1.9, 18.0], [-3.8, 3.8, 19.35], [-11.39, 0.0, 19.35], [-9.44, -0.1, 20.68], [-1.91, 3.73, 20.62], [-2.01, 5.62, 21.9], [-1.76, 1.93, 22.09], [-11.4, -1.76, 23.54], [-11.35, 1.64, 22.98], [-11.4, -3.75, 24.63], [-10.62, 1.03, 25.07], [-13.13, 3.05, 25.5], [-3.8, 5.7, 7.07], [-3.8, 4.25, 8.68], [-3.8, 7.15, 8.68], [-13.3, 3.8, 9.94], [-5.7, 7.6, 9.94], [-13.27, 1.9, 11.29], [-5.72, 5.7, 11.3], [-3.8, 5.7, 12.62], [-3.8, 9.49, 12.65], [-7.6, 7.6, 13.98], [-3.8, 7.6, 13.98], [-13.29, 3.8, 15.32], [-5.7, 7.6, 15.32], [-1.9, 5.7, 16.66], [-5.7, 5.7, 16.66], [-3.8, 5.7, 18.0], [-3.8, 9.49, 18.0], [-7.6, 7.6, 19.35], [-3.8, 7.6, 19.35], [-13.3, 3.81, 20.68], [-5.73, 7.59, 20.72], [-5.73, 9.53, 22.03], [-5.8, 5.63, 21.99], [-3.87, 5.74, 23.24], [-3.86, 9.49, 23.4], [-3.68, 3.99, 24.66], [-3.77, 7.62, 24.81], [-5.79, 7.15, 25.86], [-7.6, 9.49, 7.07], [-7.6, 8.05, 8.68], [-3.8, -0.45, 8.68], [-1.9, 0.0, 9.94], [-5.7, 0.0, 9.94], [-5.67, 9.5, 11.29], [-5.72, -1.9, 11.3], [-7.6, 9.49, 12.62], [-3.8, 1.9, 12.65], [-7.6, 0.0, 13.98], [-3.8, 0.0, 13.98], [-1.9, 0.0, 15.32], [-5.7, 0.0, 15.32], [-5.7, 9.49, 16.66], [-5.7, -1.9, 16.66], [-7.6, 9.49, 18.0], [-3.8, 1.9, 18.0], [-7.6, 0.0, 19.35], [-3.8, 0.0, 19.35], [-1.9, 0.03, 20.71], [-5.69, 0.03, 20.74], [-5.57, 1.91, 22.14], [-5.76, -1.87, 22.09], [-7.63, 9.64, 23.43], [-3.63, 1.98, 23.49], [-7.29, 7.61, 24.29], [-3.65, 0.08, 24.98], [-5.49, 0.77, 26.09], [-7.18, 5.67, 46.11], [-6.37, 7.91, 46.71], [-4.6, 6.58, 45.37], [-9.34, 9.28, 44.79], [-7.06, 8.5, 44.55], [-3.88, 4.68, 43.76], [-3.57, 9.76, 43.08], [-7.1, 7.01, 42.65], [-4.77, 6.14, 41.74], [-3.6, 8.42, 41.11], [-7.94, 8.24, 40.49], [-4.7, 4.64, 39.58], [-4.43, 9.47, 39.13], [-7.84, 6.56, 38.46], [-5.66, 5.89, 37.79], [-4.45, 7.89, 37.34], [-8.77, 7.97, 36.43], [-3.8, -1.14, 35.81], [-5.3, 9.12, 35.18], [-8.71, 6.47, 34.27], [-6.54, 5.6, 33.83], [-5.2, 7.44, 33.15], [-3.02, 6.77, 32.48], [-8.45, 9.72, 32.04], [-6.04, 9.07, 31.25], [-2.87, 5.39, 30.53], [-7.3, 5.1, 29.72], [-5.89, 7.32, 29.29], [-3.74, 6.52, 28.63], [-8.87, 9.17, 27.58], [-6.57, 8.58, 27.4], [-3.63, 4.36, 27.0], [-11.93, 0.93, 46.11], [-11.12, 3.17, 46.71], [-9.35, 1.83, 45.37], [-14.09, 4.54, 44.79], [-11.81, 3.76, 44.55], [-8.62, -0.06, 43.76], [-8.32, 5.01, 43.08], [-11.85, 2.26, 42.65], [-9.51, 1.39, 41.74], [-8.35, 3.67, 41.11], [-12.69, 3.49, 40.49], [-9.45, -0.11, 39.58], [-9.18, 4.72, 39.13], [-12.59, 1.81, 38.46], [-10.41, 1.14, 37.79], [-9.2, 3.14, 37.34], [-13.52, 3.22, 36.43], [-12.35, 5.51, 35.81], [-10.05, 4.38, 35.18], [-2.06, 5.52, 34.27], [-11.29, 0.85, 33.83], [-9.94, 2.7, 33.15], [-7.77, 2.03, 32.48], [-13.2, 4.97, 32.04], [-10.85, 4.16, 31.14], [-7.68, 0.93, 30.3], [-11.96, 0.43, 29.76], [-10.9, 2.74, 28.93], [-8.77, 1.9, 28.35], [-14.02, 4.72, 28.09], [-11.87, 4.08, 27.11], [-8.99, 0.04, 26.6], [-5.28, -0.02, 46.11], [-4.47, 2.22, 46.71], [-2.71, 0.88, 45.37], [-7.44, 3.59, 44.79], [-5.16, 2.81, 44.55], [-5.78, 10.38, 43.76], [-1.67, 4.06, 43.08], [-5.21, 1.31, 42.65], [-2.87, 0.44, 41.74], [-1.7, 2.73, 41.11], [-6.04, 2.55, 40.49], [-6.6, 10.34, 39.58], [-2.54, 3.77, 39.13], [-5.94, 0.86, 38.46], [-3.76, 0.2, 37.79], [-2.55, 2.19, 37.34], [-6.87, 2.27, 36.43], [-5.7, 4.56, 35.81], [-3.4, 3.43, 35.18], [-6.81, 0.77, 34.27], [-4.64, -0.1, 33.83], [-3.3, 1.75, 33.15], [-1.12, 1.08, 32.48], [-6.56, 4.02, 32.04], [-4.19, 3.28, 31.2], [-0.99, -0.2, 30.46], [-5.55, -0.75, 29.73], [-4.12, 1.48, 29.31], [-1.95, 0.9, 28.55], [-7.25, 3.6, 27.5], [-5.11, 2.52, 27.44], [-1.9, -0.61, 26.6], [-13.83, 6.62, 46.11], [-9.22, -2.53, 46.71], [-11.25, 7.53, 45.37], [-12.19, -1.16, 44.79], [-9.91, -1.94, 44.55], [-10.52, 5.63, 43.76], [-6.42, -0.68, 43.08], [-13.75, 7.96, 42.65], [-11.41, 7.09, 41.74], [-6.45, -2.02, 41.11], [-10.79, -2.2, 40.49], [-11.35, 5.59, 39.58], [-7.28, -0.98, 39.13], [-14.48, 7.51, 38.46], [-12.31, 6.84, 37.79], [-11.1, 8.84, 37.34], [-11.62, -2.47, 36.43], [-10.45, -0.19, 35.81], [-8.15, -1.32, 35.18], [-3.96, 11.22, 34.27], [-13.18, 6.55, 33.83], [-11.84, 8.39, 33.15], [-9.67, 7.72, 32.48], [-11.3, -0.72, 32.04], [-8.81, -1.16, 31.4], [-9.55, 6.37, 30.52], [-13.73, 6.49, 29.95], [-8.53, -2.79, 29.3], [-10.3, 7.55, 28.59], [-12.0, -1.17, 27.7], [-9.84, -2.12, 27.45], [-10.41, 6.07, 26.76]], "largest_force_eV_per_A": 0.031}, "notes_on_the_results": {"warnings": ["The interface has rearranged, moving an atom of S in ZnS by 3.1 Å. The work includes that, and another search could end elsewhere."]}, "run_times": ["structure search with the learned potential PET-MAD and D3 (268 atoms): 1,143 s on 16 vCPUs (AMD EPYC).", "r²SCAN+rVV10 potentials and edges of a bulk crystal in our DFT code, 2 runs (2 to 8 atoms): 4 to 6 s each on 16 vCPUs (AMD EPYC).", "HSE06 band edges of a bulk crystal in our DFT code, 2 runs (2 to 8 atoms): 9 s each on 16 vCPUs (AMD EPYC, Intel Xeon).", "r²SCAN+rVV10 relaxation of a slab in our DFT code, 7 runs (128 to 268 atoms): 80 to 2,828 s each on 16 vCPUs (AMD EPYC, Intel Xeon).", "r²SCAN+rVV10 single point of a slab in our DFT code, 7 runs (128 to 268 atoms): 58 to 809 s each on 16 vCPUs (AMD EPYC, Intel Xeon)."]}